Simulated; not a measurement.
{"property": "nucleation of a metal on a surface: a small cluster, flat against heaped", "metal": "Sb", "atoms": 5, "substrate": "monolayer 1T-HfS₂", "series": ["Sb clusters on monolayer 1T-HfS₂, by the number of atoms", "Clusters of 5 atoms on monolayer 1T-HfS₂, by the metal", "Clusters of 5 Sb atoms, by the substrate"], "slab": "It's one free-standing layer. Its cell has 48 atoms.", "method": "Plane-wave PAW DFT, with a dipole correction, a 2×2 k-mesh and 0.03 eV of Gaussian smearing, from which the energies are extrapolated to none. r²SCAN+rVV10 (cutoff 450 eV) chose the structures. PBEsol (420 eV) and rev-vdW-DF2 (420 eV) relaxed those again wherever they give a value, with no wider search. Each of these has its own lattice constant. In the DFT code each final energy had a search for lower electronic states with collinear spins, which doesn't try every magnetic order. There is no spin–orbit, zero-point or thermal term, and no vibrations were calculated. The free atom is in each method's lowest state, which needn't be the real atom's.", "search": "The learned potentials PET-MAD-S v1.6.0 and PET-OMat-S v1.0.0 (with D3) and a third one relaxed 490 random, grown and altered starts, and any that split or came within 4.3 Å of its periodic image was dropped. r²SCAN+rVV10 at 450 eV on a 1×1 k-mesh shifted off Γ began to relax 20 of their low structures, and went on with 8, of which 4 had the full settings. A potential also chose some of the relaxations' steps, but every structure here ends on DFT's own forces (at most 0.06 eV/Å, or 0.08 in the other relaxed methods). In PBEsol the lone adatom is a lower one, at another site or spin than the one that is printed, from a separate search for its diffusion in the same cell. The clusters had no such search, so that is left out of the agreement on the binding's sign.", "definitions": "A cluster is heaped if an atom sits on top of others, or stands over 1.2 Å above one and clearly further from the slab, so an upright one counts. Any other is called flat, and can be tilted, puckered or even three-dimensional. Either may be a saddle. One under which a bond of the slab has parted counts apart, as reacted. Reactions, alloying and defects weren't searched for. But for their difference, the energies are of the lower of flat and heaped, and a positive binding is a gain.", "known_errors": "This method missed our own marks against measurements. In r²SCAN+rVV10, dimers' binding on metals had a median error of 47% (0.09 eV; always guessing the measured median gives 34%), too strong in 6 of 14, with the right sign in 10 of 11 changes over 0.1 eV. Lone atoms' binding, nearly all on metals, had a median error of 26% (0.53 eV; always guessing the measured median gives 15%), too strong in 21 of 26, with the right sign in 48 of 62 changes over 0.1 eV. Whether the flat cluster of six is the lower gave the observed wetting in 50 of 59 pairs, and wrongly said 'wets' in 9 and 'does not wet' in 0, while guessing that metals alone are wetted gets 50. No nitride, silica or passivated face was among these. A search of twice the effort from another seed, on 25 random pairs of this sort, ended over 0.1 eV lower for 8 of 129 structures and as much higher for 1 (by at most 1.2 eV, or 11% of that one's binding against free atoms). It found 6 forms that the first hadn't, and missed 3. With a denser mesh (and a metal one layer thicker) or a wider sheet, the binding per atom of 12 clusters of four against free atoms moved by at most 0.09 eV (2%). Heaped less flat moved by at most 0.11 eV (10% of its mean size), but for one case whose new search missed the lowest heap, by 2.0 eV.", "energies_eV": {"heaped less flat, for the whole cluster (positive if flat is lower)": {"r²SCAN+rVV10": -1.3, "PBEsol": -1.56, "rev-vdW-DF2": -1.32}, "binding per atom, against lone adatoms": {"r²SCAN+rVV10": 1.85, "PBEsol": 1.66, "rev-vdW-DF2": 1.75}, "binding of the last atom, against a lone adatom": {"r²SCAN+rVV10": 1.58, "PBEsol": 1.64, "rev-vdW-DF2": 1.65}, "binding per atom, against free atoms": {"r²SCAN+rVV10": 2.32, "PBEsol": 2.68, "rev-vdW-DF2": 2.53}, "binding against two clusters, of 3 and 2 atoms": {"r²SCAN+rVV10": 2.32, "PBEsol": 2.29, "rev-vdW-DF2": 2.01}}, "agreement_on_the_sign": {"heaped less flat, for the whole cluster (positive if flat is lower)": "all 3 methods agree", "binding per atom, against lone adatoms": "all 2 methods agree"}, "structures_in_r²SCAN+rVV10": {"surface_cell_ang": [[14.53, 0.0], [7.27, 12.59]], "flat": {"shape": "planar", "raised_atoms": 0, "distances_between_neighbours_ang": [2.68, 2.69, 2.73, 2.73, 2.8], "each_atom's_nearest_in_the_slab_ang": ["S 4.00", "S 3.31", "S 3.31", "S 3.60", "S 3.58"], "heights_over_the_clean_slab's_highest_atom_but_H_ang": [3.58, 3.18, 3.18, 3.28, 3.28], "largest_move_of_a_slab_atom_but_H_ang": 0.05, "bader_charge_e": 0.25, "atoms'_Hirshfeld_moments_muB": [0.5, 0.3, 0.3, -0.2, -0.1], "moment_of_the_cell_muB": 1.0, "highest_filled_and_lowest_empty_level_on_the_mesh_from_the_vacuum_eV": [-5.56, -5.04], "binding_within_the_cluster_lifted_off_and_frozen_eV": 9.49, "binding_of_that_frozen_cluster_to_the_slab_eV": 0.84, "distance_to_its_periodic_image_ang": 10.1, "atoms_from_its_middle_ang": ["Sb 0.04 -2.25 0.28", "Sb -1.43 1.81 -0.12", "Sb 1.36 1.86 -0.12", "Sb -2.23 -0.76 -0.02", "Sb 2.25 -0.67 -0.02"], "nearest_slab_atoms_ang": ["S 1.79 2.57 -3.32", "S -1.82 2.57 -3.32", "S 3.61 -0.55 -3.33", "S -3.65 -0.55 -3.32"]}, "heaped": {"shape": "three-dimensional", "raised_atoms": 1, "distances_between_neighbours_ang": [2.82, 2.82, 2.84, 2.84, 2.84, 2.9, 2.91, 3.52], "each_atom's_nearest_in_the_slab_ang": ["S 3.56", "S 3.60", "S 2.61", "S 3.50", "S 5.74"], "heights_over_the_clean_slab's_highest_atom_but_H_ang": [3.48, 3.29, 2.5, 3.28, 5.45], "largest_move_of_a_slab_atom_but_H_ang": 0.12, "bader_charge_e": 0.7, "atoms'_Hirshfeld_moments_muB": [0.0, 0.0, 0.0, 0.0, 0.0], "moment_of_the_cell_muB": 0.0, "work_function_eV": 4.27, "binding_within_the_cluster_lifted_off_and_frozen_eV": 10.4, "binding_of_that_frozen_cluster_to_the_slab_eV": 1.22, "distance_to_its_periodic_image_ang": 10.7, "atoms_from_its_middle_ang": ["Sb 2.00 -0.33 -0.12", "Sb 0.28 1.92 -0.31", "Sb -1.91 0.31 -1.10", "Sb -0.35 -1.90 -0.32", "Sb -0.02 0.00 1.85"], "nearest_slab_atoms_ang": ["S -1.55 0.21 -3.68"]}}, "lone_adatom": {"binding_against_the_free_atom_eV": {"r²SCAN+rVV10": 0.48, "PBEsol": 1.01, "rev-vdW-DF2": 0.78}, "in_r²SCAN+rVV10": {"each_atom's_nearest_in_the_slab_ang": ["S 2.43"], "heights_over_the_clean_slab's_highest_atom_but_H_ang": [1.93], "largest_move_of_a_slab_atom_but_H_ang": 0.46, "bader_charge_e": 0.35, "atoms'_Hirshfeld_moments_muB": [0.8], "moment_of_the_cell_muB": 1.0, "highest_filled_and_lowest_empty_level_on_the_mesh_from_the_vacuum_eV": [-5.53, -4.81]}}, "free_atom's_unpaired_electrons": {"r²SCAN+rVV10": 3.0, "PBEsol": 3.0, "rev-vdW-DF2": 3.0, "HSE06+D3(BJ)": 3.0}, "clean_slab_in_r²SCAN+rVV10": {"band_edges_from_the_vacuum_on_a_3x3_mesh_through_Gamma_eV": [-6.71, -5.08]}, "other_runs": "Those of the lone adatom, the clean slab and the other references are in this pair's record of two atoms, and each smaller cluster's in its own.", "run_times": ["relaxations with a learned potential, and not DFT, 5 runs (53 atoms): 1 to 16 s each on one shared H100.", "search for a cluster's structures on the learned potential PET-MAD-S v1.6.0 (53 atoms): 185 s on 8 vCPUs (Intel Xeon).", "search for a cluster's structures on the learned potential PET-OMat-S v1.0.0 (53 atoms): 251 s on 8 vCPUs (AMD EPYC).", "r²SCAN+rVV10 points of a first look at a cluster, in the DFT code, 9 runs (53 atoms): 11 to 20 s each on one H100.", "r²SCAN+rVV10 points of a first look at a cluster (first steps chosen on PET-MAD-S v1.6.0, corrected to them), in the DFT code, 8 runs (53 atoms): 17 to 43 s each on one H100.", "r²SCAN+rVV10 points of a first look at a cluster (first steps chosen on PET-OMat-S v1.0.0, corrected to them), in the DFT code, 3 runs (53 atoms): 17 to 33 s each on one H100.", "r²SCAN+rVV10 points that relax a cluster (first steps chosen on PET-OMat-S v1.0.0, corrected to them), in the DFT code, 3 runs (53 atoms): 16 to 19 s each on one H100.", "r²SCAN+rVV10 points that relax a cluster (first steps chosen on PET-MAD-S v1.6.0, corrected to them), in the DFT code (53 atoms): 21 s on one H100.", "r²SCAN+rVV10 points that relax a cluster, in the DFT code, 3 runs (53 atoms): 9 to 21 s each on one H100.", "r²SCAN+rVV10 points that relax a cluster, with the search for lower states (first steps chosen on PET-OMat-S v1.0.0, corrected to them), in the DFT code, 3 runs (53 atoms): 28 to 32 s each on one H100.", "r²SCAN+rVV10 points that relax a cluster, with the search for lower states, in the DFT code (53 atoms): 29 s on one H100.", "PBEsol points that relax a cluster, with the search for lower states (first steps chosen on PET-OMat-S v1.0.0, corrected to them), in the DFT code (53 atoms): 25 s on one H100.", "rev-vdW-DF2 points that relax a cluster, with the search for lower states (first steps chosen on PET-OMat-S v1.0.0, corrected to them), in the DFT code (53 atoms): 27 s on one H100.", "r²SCAN+rVV10 single points of a cluster lifted off its slab, with the search for lower states, in the DFT code, 2 runs (5 atoms): 10 to 12 s each on one H100.", "PBEsol points that relax a cluster, with the search for lower states, in the DFT code (53 atoms): 23 s on one H100.", "rev-vdW-DF2 points that relax a cluster, with the search for lower states, in the DFT code (53 atoms): 23 s on one H100."]}